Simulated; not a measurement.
{"material": "CuSn", "structure_type": "space group P6_3/mmc", "space_group": "P6_3/mmc (194)", "method": "Plane-wave PAW DFT in our DFT code, on a perfect, fully ordered crystal. r²SCAN, PBEsol and RPBE each relaxed it at 0 K within its space group, and searched its primitive cell for a lower electronic or magnetic state. Each keeps its own lattice. The main method is r²SCAN, whose lattice and moments any further method takes, with no such search. Spin–orbit coupling is left out unless it's named. The values are thermal means at 295 K over the interpolated bands' Fermi surface, of both spins. ρλ is the resistivity times the mean free path if every state has the same path, and at equal specularity and reflection a lower one usually means that walls and grain boundaries cost less. Its mean is that of the mean conductivity. The ballistic conductance is per area of the named plane. Sheets are counted in the double-zone scheme where the space group sticks bands together. VASP's values are at 0 K, by linear tetrahedra on its own bands. These values have no lab check of their own.", "conventional_cell_by_method": {"r²SCAN": {"a_A": 4.1367, "c_A": 5.0155}, "PBEsol": {"a_A": 4.1162, "c_A": 4.9834}, "RPBE": {"a_A": 4.2396, "c_A": 5.1399}}, "primitive_cell_in_r²SCAN": {"vectors_A": [[4.1367, 0.0, 0.0], [-2.0684, 3.5825, 0.0], [0.0, 0.0, 5.0155]], "fractional_sites": [["Cu", 0.0, 0.0, 0.0], ["Cu", 0.0, 0.0, 0.5], ["Sn", 0.3333, 0.6667, 0.25], ["Sn", 0.6667, 0.3333, 0.75]]}, "by_method": {"r²SCAN": {"rho_lambda_1e-16_ohm_m2": {"along a": 8.77, "along c": 10.3, "mean": 9.22}, "ballistic_conductance_1e15_S_m2": {"(0001)": 0.805, "(10-10)": 0.841, "(11-20)": 0.843, "(10-11)": 0.813, "mean over all planes": 0.814}, "area_of_both_spins_per_A2": 33.2, "mean_speed_1e5_m_s": 12.8, "states_per_eV_and_atom": 0.308}, "PBEsol": {"rho_lambda_1e-16_ohm_m2": {"along a": 8.52, "along c": 10.1, "mean": 8.99}, "ballistic_conductance_1e15_S_m2": {"(0001)": 0.822, "(10-10)": 0.863, "(11-20)": 0.866, "(10-11)": 0.834, "mean over all planes": 0.834}, "area_of_both_spins_per_A2": 34.0, "mean_speed_1e5_m_s": 12.4, "states_per_eV_and_atom": 0.321}, "RPBE": {"rho_lambda_1e-16_ohm_m2": {"along a": 8.79, "along c": 10.5, "mean": 9.28}, "ballistic_conductance_1e15_S_m2": {"(0001)": 0.793, "(10-10)": 0.835, "(11-20)": 0.842, "(10-11)": 0.807, "mean over all planes": 0.808}, "area_of_both_spins_per_A2": 32.9, "mean_speed_1e5_m_s": 11.9, "states_per_eV_and_atom": 0.354}, "r²SCAN with spin–orbit coupling": {"rho_lambda_1e-16_ohm_m2": {"along a": 8.81, "along c": 10.3, "mean": 9.26}, "ballistic_conductance_1e15_S_m2": {"(0001)": 0.801, "(10-10)": 0.836, "(11-20)": 0.838, "(10-11)": 0.81, "mean over all planes": 0.81}, "area_of_both_spins_per_A2": 33.0, "mean_speed_1e5_m_s": 12.7, "states_per_eV_and_atom": 0.31}, "LAK": {"rho_lambda_1e-16_ohm_m2": {"along a": 9.12, "along c": 10.6, "mean": 9.57}, "ballistic_conductance_1e15_S_m2": {"(0001)": 0.778, "(10-10)": 0.809, "(11-20)": 0.809, "(10-11)": 0.783, "mean over all planes": 0.784}, "area_of_both_spins_per_A2": 31.9, "mean_speed_1e5_m_s": 12.9, "states_per_eV_and_atom": 0.299}, "TASK": {"rho_lambda_1e-16_ohm_m2": {"along a": 8.79, "along c": 10.2, "mean": 9.22}, "ballistic_conductance_1e15_S_m2": {"(0001)": 0.806, "(10-10)": 0.839, "(11-20)": 0.841, "(10-11)": 0.813, "mean over all planes": 0.813}, "area_of_both_spins_per_A2": 33.1, "mean_speed_1e5_m_s": 13.6, "states_per_eV_and_atom": 0.289}, "HSE06": {"rho_lambda_1e-16_ohm_m2": {"along a": 8.66, "along c": 10.2, "mean": 9.11}, "ballistic_conductance_1e15_S_m2": {"(0001)": 0.811, "(10-10)": 0.85, "(11-20)": 0.852, "(10-11)": 0.823, "mean over all planes": 0.823}, "area_of_both_spins_per_A2": 33.5, "mean_speed_1e5_m_s": 14.6, "states_per_eV_and_atom": 0.274}, "r²SCAN in VASP": {"rho_lambda_1e-16_ohm_m2": {"along a": 8.88, "along c": 10.5, "mean": 9.35}, "ballistic_conductance_1e15_S_m2": {"(0001)": 0.794, "(10-10)": 0.827, "(11-20)": 0.835, "(10-11)": 0.794, "mean over all planes": 0.802}, "area_of_both_spins_per_A2": 32.7, "mean_speed_1e5_m_s": 12.7, "states_per_eV_and_atom": 0.308}}, "mean_rho_lambda": {"range_across_methods_as_percent_of_their_mean": 6.3, "over_copper's_in_the_same_functional": {"r²SCAN": 1.4, "PBEsol": 1.38, "RPBE": 1.34, "r²SCAN with spin–orbit coupling": 1.41, "LAK": 1.45, "TASK": 1.4, "HSE06": 1.38, "r²SCAN in VASP": 1.42}}, "sheets_in_r²SCAN_at_0_K_with_at_least_1_percent_of_the_area": [{"copies": 1, "form": "open", "percent_of_the_area": 62.0, "mean_speed_1e5_m_s": 13.4}, {"copies": 1, "form": "closed, around holes", "percent_of_the_area": 20.0, "mean_speed_1e5_m_s": 13.6}, {"copies": 3, "form": "closed, around electrons", "percent_of_the_area": 18.0, "mean_speed_1e5_m_s": 9.72}], "percent_of_the_projected_states_within_0.1_eV_of_the_Fermi_level_in_r²SCAN": {"Cu s": 5, "Cu p": 6, "Cu d": 17, "Sn s": 13, "Sn p": 59}, "run_times": ["r²SCAN relaxation of the crystal, with a search for lower electronic states, in our DFT code (4 atoms): 132 s on 32 vCPUs (Intel Xeon).", "PBEsol relaxation of the crystal, with a search for lower electronic states, in our DFT code (4 atoms): 36 s on 32 vCPUs (Intel Xeon).", "RPBE relaxation of the crystal, with a search for lower electronic states, in our DFT code (4 atoms): 55 s on 32 vCPUs (Intel Xeon).", "r²SCAN Fermi surface, in our DFT code (4 atoms): 17 s on 16 vCPUs (Intel Xeon 6975P-C).", "PBEsol Fermi surface, in our DFT code (4 atoms): 12 s on 16 vCPUs (Intel Xeon 6975P-C).", "RPBE Fermi surface, in our DFT code (4 atoms): 11 s on 16 vCPUs (Intel Xeon Platinum 8488C).", "r²SCAN with spin–orbit coupling Fermi surface, in our DFT code (4 atoms): 79 s on 16 vCPUs (AMD EPYC 9755).", "LAK Fermi surface, in our DFT code (4 atoms): 20 s on 16 vCPUs (Intel Xeon).", "TASK Fermi surface, in our DFT code (4 atoms): 15 s on 16 vCPUs (Intel Xeon).", "HSE06 Fermi surface, in our DFT code (4 atoms): 26 s on 16 vCPUs (Intel Xeon 6975P-C)."]}